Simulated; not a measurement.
{"material": "P6₃/mmc Cr₂AlC(0001) on I-42m Cu₂CdSiTe₄(110)", "family": "metals on semiconductors and insulators", "design": {"substrate": "Cu2CdSiTe4", "film": "Cr2AlC", "fit": 1}, "method": "One abrupt interface between two stoichiometric slabs in vacuum, at 0 K, with the film strained to the substrate. Indices are on the axes of each space group's standard setting. Each crystal was relaxed beforehand in r²SCAN+rVV10 in VASP. The learned potential PET-MAD ranked its faces and endings, and with D3 chose the arrangement, and but for magnetic metals and some other magnets set the film's thinning and inner displacements and each slab's far face, which DFT holds as they are. r²SCAN+rVV10 in our DFT code (PAW, 480 eV, dipole correction) relaxed up to 6 Å on each side of the interface, and the same atoms of each slab alone, for up to three pairs of endings. The values are those of the pair with the highest work of separation less the cost of its two cuts, which is the potential's less what the bare slabs gain in DFT. Band edges are those of the unstrained bulk crystals in HSE06, plus any spin–orbit shift from r²SCAN in VASP, lined up by the atoms' potentials in each slab's middle, and followed to the interface along any field there.", "check_against_measurements": {"summary": "The barriers were compared with published measurements on 249 pairs, whatever face was measured and with a pair's two barriers related by its measured gap, and were 0.45 eV off for electrons and 0.53 for holes (root mean square), with the largest misses on wide gaps. Their differences between two substrates under one metal beat predicting none, though for electrons only narrowly without the gaps of over 5 eV, but those between two metals on one substrate didn't: they were 0.44 eV off against 0.38, though 70% of those measured at 0.2 eV or more had the right sign. The works were compared with those of 62 pairs, mostly from liquid drops on ceramics or glass and then raised by 28% (the median by which the solid metals' calculated surface energies exceed their liquids' measured surface tensions), and were 0.76 J/m² too high on average, most of all on nitrides, SiC and diamond, and their differences were worse than predicting none (1.04 against 0.54 J/m²). The dipole is unchecked. Where two metals' barriers were calculated to differ by 0.65 eV or more, the measured difference was typically a third of that, so a ranking of metals is the calculation's, and may not hold in real contacts. The 25 electron barriers that were calculated at 0.6 eV or less, with 1.5 eV or more for holes, were 0.5 eV too low on average. About a fifth of the library was added after this comparison: most of its magnets, ordered alloys and semimetals, every crystal of over 24 atoms, and those with Pr, Nd or a noble gas. Eleven electron barriers with those metals, seven of them Cr's, were then 0.77 eV off, or 0.43 without Cr on BN, which was 2.2 eV too low. Three more were stopped unfinished.", "properties": {"electron barrier": {"bar": "missed, with an error in a change of substrate of 0.63 eV, against a bar of 0.40 and 1.31 for predicting no change", "least_change_taken_as_resolved": "0.65 eV"}, "hole barrier": {"bar": "missed, with an error in a change of substrate of 0.80 eV, against a bar of 0.40 and 1.71 for predicting no change", "least_change_taken_as_resolved": "0.8 eV"}}, "failed": {"a barrier's change between two metals on one substrate": "an error of 0.44 eV, against a bar of 0.40 and 0.38 for predicting no change", "work of separation": "an error in a change of 1.04 J/m², against a bar of 0.45 and 0.54 for predicting no change"}}, "known_limit": "Against measurements of liquid metals on crystals with a gap, this method's works of separation did worse than predicting no change. They are those of ideal, clean faces, and can be many times the measured ones, above all on diamond, SiC and nitrides. Our DFT code often warns that a k-mesh, which is shifted off Γ, lacks the crystal's symmetry. For 107 bulk crystals with that warning, the HSE06 gaps were within 0.1 eV of VASP's. Its effect on the slabs is untested.", "warnings": ["Cr₂AlC is taken to have no magnetic order, and so has no spin here, whether or not r²SCAN would give it a moment.", "Nothing tests how far the two crystals would react in time, or whether this interface could be grown. Other faces, endings or oxygen contents can give very different values."], "caution": "Some of these results are doubtful; see the notes after them.", "substrate": {"formula": "Cu2CdSiTe4", "space_group": "I-42m", "lattice_lengths_A": [6.119, 6.119, 11.788], "face": "(110)", "cells_in_the_ending": 1, "outer_planes_before_relaxing": "CuTe, CdSiTe₂ at 2.2 Å (the cut goes through a plane of Cu₂Te₂, and leaves it partly filled, with CuTe)", "on_the_relaxed_bare_face": "each element's outermost atom lies at a depth of 0.0 Å for Te, 0.8 Å for Cu, 2.1 Å for Si and 2.8 Å for Cd", "hse06_gap_eV": 1.14, "r2scan_rvv10_gap_without_spin_orbit_coupling_eV": 0.75, "spin_orbit_coupling_included": true, "bare_ionisation_energy_eV": 5.28, "bare_electron_affinity_eV": 4.14}, "film": {"formula": "Cr2AlC", "space_group": "P6_3/mmc", "lattice_lengths_A": [2.824, 2.824, 12.603], "face": "(0001)", "cells_in_the_ending": 1, "outer_planes_before_relaxing": "Cr, C at 1.1 Å, Cr at 2.1 Å", "on_the_relaxed_bare_face": "each element's outermost atom lies at a depth of 0.0 Å for Cr, 1.0 Å for C and 4.2 Å for Al", "note": "The lattice lengths are the unstrained crystal's, and the bare levels the strained film's.", "bare_work_function_eV": 4.74}, "fit": "15 cells of Cr₂AlC(0001) on 2 of Cu₂CdSiTe₄(110), with [4-510] along [1-11], in 102.0 Å² and 216 atoms; the film is strained by +1.0% and −2.6% in the plane and +0.3% along its normal", "values": {"electron_barrier_eV": 0.52, "hole_barrier_eV": 0.62, "work_of_separation_J_per_m2": 2.65, "shortest_distance_across_A": 2.51, "interface_dipole_eV": 0.07}, "standard_errors": {}, "definitions": {"electron_barrier_eV": "The substrate's conduction edge less the Fermi level.", "hole_barrier_eV": "The Fermi level less the substrate's valence edge.", "work_of_separation_J_per_m2": "The energy to part the interface into two relaxed slabs, with the film still strained.", "shortest_distance_across_A": "The shortest distance between an atom of the substrate and one of the film.", "interface_dipole_eV": "How far joining raises the film's levels against the substrate's, from where a common vacuum level puts them."}, "search": ["the learned potential PET-MAD, with D3's dispersion, relaxed 32 placings of 2 pairs of endings, and has a work of separation of 2.46 J/m² for this one", "Cu₂CdSiTe₄ ends, before relaxing and in one cell of its face, in CuTe, CdSiTe₂ at 2.2 Å (the cut goes through a plane of Cu₂Te₂, and leaves it partly filled, with CuTe)", "Cr₂AlC ends, before relaxing and in one cell of its face, in Cr, C at 1.1 Å, Cr at 2.1 Å"], "other_endings": ["in the same DFT with Cr₂AlC ending in Al, Cr at 2.1 Å, which ranks 1.62 J/m² behind: electron barrier 0.35 eV, hole barrier 0.79 eV, dipole −0.01 eV and work of separation 0.97 J/m², with a bare work function of 4.48 eV for Cr₂AlC and Al–Cu nearest across (its joined cell's furthest atom, of Cu, moved 1.01 Å)"], "bonding": "shortest distance across 2.51 Å (Cr–Cu, the film's atom first); contacts within 1.17 times their covalent radii and 0.7 Å of both atoms' shortest: Cr–Cu 5.9 per nm² at 2.51–2.90 Å, Cr–Te 17.6 per nm² at 2.52–3.14 Å, Cr–Cd 5.9 per nm² at 2.64–3.21 Å", "structure": {"cell_A": [[7.312, 0.0, 0.0], [2.931, 13.952, 0.0], [0.0, 0.0, 51.2]], "symbols": "Cu Te Cd Si Te Te Te Cu Cu Te Cd Si Te Te Te Cu Cu Te Cd Si Te Te Te Cu Cu Te Cd Si Te Te Te Cu Cu Te Cd Si Te Te Te Cu Cu Te Cd Si Te Te Te Cu Cu Te Cd Si Te Te Te Cu Cu Te Cd Si Te Te Te Cu Cu Te Cd Si Te Te Te Cu Cu Te Cd Si Te Te Te Cu Cu Te Cd Si Te Te Te Cu Cu Te Cd Si Te Te Te Cu Al Cr C Cr Al Cr C Cr Al Cr C Cr Al Cr C Cr Al Cr C Cr Al Cr C Cr Al Cr C Cr Al Cr C Cr Al Cr C Cr Al Cr C Cr Al Cr C Cr Al Cr C Cr Al Cr C Cr Al Cr C Cr Al Cr C Cr Al Cr C Cr Al Cr C Cr Al Cr C Cr Al Cr C Cr Al Cr C Cr Al Cr C Cr Al Cr C Cr Al Cr C Cr Al Cr C Cr Al Cr C Cr Al Cr C Cr Al Cr C Cr Al Cr C Cr Al Cr C Cr Al Cr C Cr", "substrate_atoms": 96, "positions_from_the_learned_potential_A": [[4.3, 0.52, 7.71], [6.52, 0.99, 6.89], [3.1, 3.41, 9.71], [7.3, 0.01, 9.01], [2.47, 0.71, 9.29], [5.47, 4.47, 8.83], [6.12, 0.95, 11.09], [6.07, 3.55, 11.16], [6.71, 13.93, 11.37], [1.24, 4.43, 11.51], [7.31, 0.0, 13.47], [2.56, 3.49, 13.47], [5.02, 4.15, 13.47], [2.67, 0.94, 13.47], [1.28, 4.43, 15.46], [3.66, 0.0, 15.63], [6.22, 3.49, 15.63], [6.03, 0.94, 15.81], [2.56, 3.49, 17.8], [7.31, 0.0, 17.8], [2.46, 0.66, 17.8], [5.23, 4.43, 17.8], [6.03, 0.94, 19.78], [6.22, 3.49, 19.96], [3.66, 0.0, 19.96], [1.28, 4.43, 20.14], [7.31, 0.0, 22.12], [2.56, 3.49, 22.12], [5.02, 4.15, 22.12], [2.67, 0.94, 22.12], [1.28, 4.43, 24.11], [3.66, 0.0, 24.29], [6.22, 3.49, 24.29], [6.03, 0.94, 24.46], [2.56, 3.49, 26.45], [7.31, 0.0, 26.45], [2.46, 0.66, 26.45], [5.23, 4.43, 26.45], [6.03, 0.95, 28.5], [6.7, 3.34, 28.2], [3.42, 1.22, 28.9], [1.36, 4.82, 28.58], [5.74, 0.13, 31.29], [2.16, 2.82, 29.95], [3.64, 4.54, 31.41], [5.42, 13.42, 31.5], [7.34, 2.72, 31.47], [3.67, 1.9, 31.49], [2.11, 7.5, 7.71], [4.33, 7.97, 6.89], [8.22, 10.38, 9.71], [5.11, 6.98, 9.01], [7.59, 7.69, 9.29], [3.28, 11.44, 8.83], [3.93, 7.93, 11.09], [3.88, 10.53, 11.16], [1.59, 6.96, 11.37], [6.37, 11.4, 11.51], [5.12, 6.98, 13.47], [7.68, 10.46, 13.47], [2.83, 11.12, 13.47], [7.79, 7.92, 13.47], [6.4, 11.41, 15.46], [8.78, 6.98, 15.63], [4.03, 10.46, 15.63], [3.84, 7.92, 15.81], [7.68, 10.46, 17.8], [5.12, 6.98, 17.8], [7.58, 7.64, 17.8], [3.04, 11.41, 17.8], [3.84, 7.92, 19.78], [4.03, 10.46, 19.96], [8.78, 6.98, 19.96], [6.4, 11.41, 20.14], [5.12, 6.98, 22.12], [7.68, 10.46, 22.12], [2.83, 11.12, 22.12], [7.79, 7.92, 22.12], [6.4, 11.41, 24.11], [8.78, 6.98, 24.29], [4.03, 10.46, 24.29], [3.84, 7.92, 24.46], [7.68, 10.46, 26.45], [5.12, 6.98, 26.45], [7.58, 7.64, 26.45], [3.04, 11.41, 26.45], [4.04, 7.92, 28.64], [4.61, 10.35, 28.19], [8.75, 8.23, 28.7], [6.65, 11.78, 28.58], [1.79, 7.86, 31.32], [7.77, 9.89, 29.95], [9.5, 11.26, 31.38], [6.68, 6.09, 31.51], [5.63, 10.0, 31.44], [4.44, 7.59, 31.54], [0.75, 1.12, 44.31], [4.16, 13.52, 42.13], [2.29, 0.81, 41.07], [0.73, 1.11, 39.98], [4.13, 13.52, 37.87], [0.72, 1.12, 35.77], [2.29, 0.82, 34.69], [4.15, 13.53, 33.67], [3.1, 12.28, 44.31], [3.57, 10.73, 42.13], [4.64, 11.97, 41.07], [3.07, 12.27, 39.98], [3.55, 10.73, 37.88], [3.07, 12.28, 35.79], [4.63, 11.96, 34.67], [3.53, 10.71, 33.65], [5.43, 0.18, 44.31], [8.84, 12.59, 42.13], [9.9, 13.83, 41.07], [5.41, 0.18, 39.98], [8.8, 12.59, 37.87], [5.38, 0.19, 35.75], [9.88, 13.82, 34.7], [8.86, 12.56, 33.62], [2.51, 9.49, 44.31], [2.99, 7.94, 42.13], [4.05, 9.18, 41.07], [2.49, 9.48, 39.98], [2.96, 7.94, 37.89], [2.49, 9.49, 35.8], [4.06, 9.17, 34.72], [3.02, 7.93, 33.67], [7.78, 11.35, 44.31], [8.25, 9.8, 42.13], [9.32, 11.04, 41.07], [7.75, 11.34, 39.98], [8.22, 9.81, 37.88], [7.72, 11.36, 35.75], [9.31, 11.03, 34.73], [8.28, 9.81, 33.6], [5.73, 13.21, 44.31], [6.21, 11.66, 42.13], [7.27, 12.9, 41.07], [5.7, 13.2, 39.98], [6.17, 11.66, 37.87], [5.71, 13.2, 35.76], [7.26, 12.89, 34.62], [6.14, 11.66, 33.54], [1.92, 6.7, 44.31], [2.4, 5.15, 42.13], [3.47, 6.39, 41.07], [1.9, 6.69, 39.98], [2.37, 5.14, 37.87], [1.91, 6.7, 35.8], [3.48, 6.39, 34.71], [2.44, 5.15, 33.64], [7.19, 8.56, 44.31], [7.67, 7.01, 42.13], [8.73, 8.25, 41.07], [7.16, 8.55, 39.98], [7.64, 7.01, 37.88], [7.18, 8.57, 35.78], [8.75, 8.27, 34.72], [7.69, 7.02, 33.67], [5.14, 10.42, 44.31], [5.62, 8.87, 42.13], [6.69, 10.11, 41.07], [5.12, 10.41, 39.98], [5.59, 8.87, 37.88], [5.13, 10.42, 35.77], [6.7, 10.11, 34.67], [5.62, 8.86, 33.68], [1.34, 3.91, 44.31], [1.82, 2.36, 42.13], [2.88, 3.6, 41.07], [1.31, 3.9, 39.98], [1.79, 2.36, 37.87], [1.31, 3.91, 35.76], [2.89, 3.59, 34.69], [1.79, 2.37, 33.61], [6.6, 5.77, 44.31], [7.08, 4.22, 42.13], [8.15, 5.46, 41.07], [6.58, 5.76, 39.98], [7.05, 4.21, 37.87], [6.58, 5.75, 35.79], [8.16, 5.48, 34.7], [7.11, 4.29, 33.57], [4.56, 7.63, 44.31], [5.03, 6.08, 42.13], [6.1, 7.32, 41.07], [4.53, 7.62, 39.98], [5.0, 6.07, 37.88], [4.54, 7.62, 35.82], [6.12, 7.31, 34.74], [5.08, 6.11, 33.63], [6.02, 2.98, 44.31], [6.49, 1.43, 42.13], [7.56, 2.67, 41.07], [5.99, 2.97, 39.98], [6.46, 1.42, 37.87], [5.99, 2.98, 35.75], [7.56, 2.68, 34.71], [6.53, 1.44, 33.62], [3.97, 4.84, 44.31], [4.45, 3.29, 42.13], [5.51, 4.53, 41.07], [3.95, 4.83, 39.98], [4.42, 3.28, 37.87], [3.97, 4.84, 35.77], [5.53, 4.53, 34.66], [4.42, 3.3, 33.62], [3.38, 2.05, 44.31], [3.86, 0.5, 42.13], [4.93, 1.74, 41.07], [3.36, 2.04, 39.98], [3.82, 0.49, 37.87], [3.37, 2.04, 35.76], [4.93, 1.73, 34.65], [3.83, 0.49, 33.59]], "relaxed_positions_A": [[4.3, 0.52, 7.71], [6.52, 0.99, 6.89], [3.1, 3.41, 9.71], [7.3, 0.01, 9.01], [2.47, 0.71, 9.29], [5.47, 4.47, 8.83], [6.12, 0.95, 11.09], [6.07, 3.55, 11.16], [6.71, 13.93, 11.37], [1.24, 4.43, 11.51], [7.31, 0.0, 13.47], [2.56, 3.49, 13.47], [5.02, 4.15, 13.47], [2.67, 0.94, 13.47], [1.28, 4.43, 15.46], [3.66, 0.0, 15.63], [6.22, 3.49, 15.63], [6.03, 0.94, 15.81], [2.56, 3.49, 17.8], [7.31, 0.0, 17.8], [2.46, 0.66, 17.8], [5.23, 4.43, 17.8], [6.03, 0.94, 19.78], [6.22, 3.49, 19.96], [3.66, 0.0, 19.96], [1.28, 4.43, 20.14], [7.31, 0.0, 22.12], [2.56, 3.49, 22.12], [5.02, 4.15, 22.12], [2.67, 0.94, 22.12], [1.28, 4.43, 24.11], [3.66, 0.0, 24.29], [6.22, 3.49, 24.29], [6.03, 0.94, 24.46], [2.56, 3.49, 26.45], [7.31, 0.0, 26.45], [2.46, 0.66, 26.45], [5.23, 4.43, 26.45], [6.03, 0.97, 28.51], [6.68, 3.37, 28.18], [3.42, 1.17, 28.86], [1.38, 4.74, 28.63], [5.77, 0.08, 31.35], [2.17, 2.72, 29.99], [3.65, 4.49, 31.43], [5.46, 13.39, 31.53], [7.3, 2.71, 31.49], [3.7, 1.86, 31.51], [2.11, 7.5, 7.71], [4.33, 7.97, 6.89], [8.22, 10.38, 9.71], [5.11, 6.98, 9.01], [7.59, 7.69, 9.29], [3.28, 11.44, 8.83], [3.93, 7.93, 11.09], [3.88, 10.53, 11.16], [1.59, 6.96, 11.37], [6.37, 11.4, 11.51], [5.12, 6.98, 13.47], [7.68, 10.46, 13.47], [2.83, 11.12, 13.47], [7.79, 7.92, 13.47], [6.4, 11.41, 15.46], [8.78, 6.98, 15.63], [4.03, 10.46, 15.63], [3.84, 7.92, 15.81], [7.68, 10.46, 17.8], [5.12, 6.98, 17.8], [7.58, 7.64, 17.8], [3.04, 11.41, 17.8], [3.84, 7.92, 19.78], [4.03, 10.46, 19.96], [8.78, 6.98, 19.96], [6.4, 11.41, 20.14], [5.12, 6.98, 22.12], [7.68, 10.46, 22.12], [2.83, 11.12, 22.12], [7.79, 7.92, 22.12], [6.4, 11.41, 24.11], [8.78, 6.98, 24.29], [4.03, 10.46, 24.29], [3.84, 7.92, 24.46], [7.68, 10.46, 26.45], [5.12, 6.98, 26.45], [7.58, 7.64, 26.45], [3.04, 11.41, 26.45], [4.06, 7.94, 28.64], [4.62, 10.38, 28.16], [8.79, 8.21, 28.69], [6.69, 11.73, 28.61], [1.84, 7.75, 31.37], [7.72, 9.79, 29.98], [9.48, 11.17, 31.46], [6.66, 6.09, 31.55], [5.58, 9.99, 31.46], [4.46, 7.58, 31.57], [0.77, 1.14, 44.29], [4.18, 13.54, 42.12], [2.32, 0.83, 41.05], [0.75, 1.14, 39.96], [4.14, 13.54, 37.88], [0.74, 1.15, 35.79], [2.31, 0.82, 34.72], [4.19, 13.54, 33.71], [3.12, 12.3, 44.29], [3.6, 10.75, 42.12], [4.66, 11.99, 41.05], [3.09, 12.3, 39.96], [3.56, 10.75, 37.88], [3.09, 12.31, 35.8], [4.66, 11.98, 34.7], [3.55, 10.74, 33.71], [5.45, 0.21, 44.29], [8.86, 12.61, 42.12], [9.93, 13.85, 41.05], [5.43, 0.21, 39.96], [8.81, 12.61, 37.87], [5.42, 0.21, 35.74], [9.91, 13.85, 34.68], [8.87, 12.55, 33.66], [2.53, 9.51, 44.29], [3.01, 7.96, 42.12], [4.07, 9.2, 41.05], [2.51, 9.51, 39.96], [2.97, 7.95, 37.89], [2.5, 9.5, 35.82], [4.07, 9.2, 34.75], [3.04, 7.96, 33.71], [7.8, 11.37, 44.29], [8.27, 9.82, 42.12], [9.34, 11.06, 41.05], [7.77, 11.37, 39.96], [8.23, 9.82, 37.89], [7.74, 11.38, 35.78], [9.33, 11.04, 34.77], [8.31, 9.85, 33.64], [5.75, 13.23, 44.29], [6.23, 11.68, 42.12], [7.29, 12.92, 41.05], [5.73, 13.23, 39.96], [6.18, 11.67, 37.89], [5.74, 13.22, 35.8], [7.28, 12.91, 34.65], [6.17, 11.68, 33.57], [1.95, 6.72, 44.29], [2.42, 5.17, 42.12], [3.49, 6.41, 41.05], [1.92, 6.72, 39.96], [2.38, 5.16, 37.88], [1.93, 6.72, 35.8], [3.5, 6.41, 34.72], [2.48, 5.16, 33.68], [7.21, 8.58, 44.29], [7.69, 7.03, 42.12], [8.75, 8.27, 41.05], [7.19, 8.58, 39.96], [7.65, 7.03, 37.88], [7.21, 8.6, 35.79], [8.77, 8.28, 34.71], [7.68, 7.03, 33.7], [5.16, 10.44, 44.29], [5.64, 8.89, 42.12], [6.71, 10.13, 41.05], [5.14, 10.44, 39.96], [5.61, 8.89, 37.89], [5.16, 10.45, 35.79], [6.72, 10.13, 34.68], [5.63, 8.89, 33.72], [1.36, 3.93, 44.29], [1.84, 2.38, 42.12], [2.9, 3.62, 41.05], [1.33, 3.93, 39.96], [1.8, 2.37, 37.87], [1.33, 3.94, 35.77], [2.9, 3.61, 34.71], [1.81, 2.38, 33.65], [6.62, 5.79, 44.29], [7.1, 4.24, 42.12], [8.17, 5.48, 41.05], [6.6, 5.79, 39.96], [7.07, 4.22, 37.88], [6.62, 5.77, 35.82], [8.19, 5.48, 34.69], [7.12, 4.29, 33.58], [4.58, 7.65, 44.29], [5.06, 6.1, 42.12], [6.12, 7.34, 41.05], [4.55, 7.65, 39.96], [5.02, 6.08, 37.89], [4.56, 7.64, 35.84], [6.13, 7.33, 34.77], [5.1, 6.13, 33.68], [6.04, 3.0, 44.29], [6.52, 1.45, 42.12], [7.58, 2.69, 41.05], [6.01, 3.0, 39.96], [6.47, 1.44, 37.86], [6.01, 3.0, 35.77], [7.58, 2.7, 34.71], [6.54, 1.47, 33.64], [3.99, 4.86, 44.29], [4.47, 3.31, 42.12], [5.53, 4.55, 41.05], [3.97, 4.86, 39.96], [4.43, 3.29, 37.87], [3.98, 4.85, 35.79], [5.55, 4.55, 34.69], [4.45, 3.34, 33.65], [3.41, 2.07, 44.29], [3.88, 0.52, 42.12], [4.95, 1.76, 41.05], [3.38, 2.07, 39.96], [3.85, 0.51, 37.87], [3.4, 2.05, 35.76], [4.94, 1.76, 34.64], [3.83, 0.49, 33.61]], "largest_force_eV_per_A": 0.055}, "notes_on_the_results": {"warnings": ["Cu₂CdSiTe₄'s bare levels, and so the dipole, are those of its partly filled plane, and may be far from a real surface's. So may the line-up, where the crystals hardly bond.", "The joined cell has rearranged, moving an atom of Cd in Cu₂CdSiTe₄ by 3.4 Å, and another search could end elsewhere.", "The crystals have begun to react or mix, and the values include that. These atoms have lost at least half of their shortest bonds to their own crystal, and are bonded to the other: 2 Te of Cu₂CdSiTe₄ (from Cu to Cr)."]}, "run_times": ["structure search with the learned potential PET-MAD and D3 (216 atoms): 665 s on 16 vCPUs (AMD EPYC).", "r²SCAN+rVV10 potentials and edges of a bulk crystal in our DFT code (8 atoms): 8 s on 16 vCPUs (AMD EPYC).", "HSE06 band edges of a bulk crystal in our DFT code (8 atoms): 15 s on 16 vCPUs (AMD EPYC).", "r²SCAN+rVV10 relaxation of a slab in our DFT code, 5 runs (96 to 216 atoms): 33 to 1,524 s each on 16 vCPUs (AMD EPYC).", "r²SCAN+rVV10 single point of a slab in our DFT code, 5 runs (96 to 216 atoms): 36 to 829 s each on 16 vCPUs (AMD EPYC, Intel Xeon)."]}